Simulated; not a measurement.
{"formula": "FrPt(SO4)2", "space_group": "P-1", "property": "orbital make-up of the electronic states", "method": {"name": "r²SCAN, with Löwdin's projections of the states", "program": "our DFT code", "known_error": "In our tests on 61 crystals, our DFT code and VASP agreed within 0.05 eV on a centre and 1 point on a share nine times in ten, but another choice of orbitals often changes a share by 10 to 60% of itself, and typically moves a centre by 0.1 eV, or by 0.3 for an early metal's d and 0.7 for a metal's p."}, "notes": ["Our DFT code projects the states on free atoms' orbitals, made orthogonal by Löwdin's method, and our own script averages over energy, so counts and shares are approximate.", "A shell's centre is the mean energy of the middle 80% of its filled states, over all its element's atoms, and its marks are the means around their 10% and 90% points. Its count includes its share of the bonds, so a formally empty shell has one too.", "What a shell has below the lowest energy that is counted, as in the 2s bands of N, O and F, is left out, so its count can be short.", "Energies are from the valence-band top, and states are counted down to −12 eV. A shell may have gaps between its marks, so its centre is a mean and needn't be a level. Weight in a distant band can pull a mark far out, and the centre too.", "The shares of the highest filled and the lowest empty state are means over any states that are degenerate with them. Those within 0.3 eV can differ, since a flatter band nearby can outweigh that state.", "The rest of the states lies in shells that aren't named, such as most elements' outer s, or in no orbital, as between the atoms. Most metals' empty p shells aren't projected on, so their neighbours' counts and shares take in part of that weight.", "These states are calculated without spin–orbit coupling, which would split Pt 5d.", "The remaining notes are on the crystal's structure and ground state.", "Nearly all the compounds of Fr from which the hull is built are copies of like elements' compounds, so a missing competing phase is likelier than usual.", "With spin–orbit coupling a gap in r²SCAN is usually too narrow, so it needn't be nearer the real one than the gap without.", "The magnetic orders were compared without spin–orbit coupling, which is strong on Pt, and can change which is lowest.", "r²SCAN can choose the wrong magnetic order, or give one to a crystal that really has none."], "caution": "The crystal's structure or ground state is in some doubt; see the notes after the results.", "values": {"filled_shells": {"Pt 5d": {"electrons_per_atom": 8.0, "centre_eV": -1.99, "lower_mark_eV": -6.8, "upper_mark_eV": -0.2}, "S 3p": {"electrons_per_atom": 1.3, "centre_eV": -6.58, "lower_mark_eV": -9.0, "upper_mark_eV": -3.1}, "O 2p": {"electrons_per_atom": 4.8, "centre_eV": -3.52, "lower_mark_eV": -7.7, "upper_mark_eV": -0.9}}, "shares_within_0.3_eV_of_the_valence_band_top_percent": {"Pt 5d": 51, "O 2p": 42, "the rest": 7}, "shares_within_0.3_eV_of_the_conduction_band_bottom_percent": {"Pt 5d": 49, "O 2p": 49, "S 3p": 1, "the rest": 2}, "shares_of_the_highest_filled_state_percent": {"Pt 5d": 53, "O 2p": 39, "the rest": 7}, "shares_of_the_lowest_empty_state_percent": {"Pt 5d": 49, "O 2p": 48, "S 3p": 1, "the rest": 2}}, "structure": {"cell": {"a": 4.243, "b": 5.298, "c": 9.265, "alpha": 78.27, "beta": 90.01, "gamma": 76.4}, "sites": [["Fr", "1a", 0, 0, 0], ["Pt", "1g", 0, 0.5, 0.5], ["S", "2i", 0.4615, 0.6226, 0.7229], ["O", "2i", 0.2125, 0.7246, 0.5906], ["O", "2i", 0.2473, 0.5748, 0.3247], ["O", "2i", 0.3335, 0.4674, 0.8449], ["O", "2i", 0.4427, 0.1483, 0.2493]], "relaxed_in": "r²SCAN", "starting_structure": "a guess, made by putting other elements into another crystal's structure, with its cell estimated from like compounds, by learned potentials and a fit to DFT's volumes"}, "ground_state": {"method": "r²SCAN", "program": "our DFT code", "energy_above_hull_meV_per_atom": 4, "magnetic_order": "antiferromagnetic"}, "notes_on_the_results": {"notes": ["The remaining notes are on the crystal's structure and ground state.", "Without a U, the gap in r²SCAN of a compound with moments on an open d shell can be several times too narrow."]}, "run_times": {"this_property": ["Our DFT code, r²SCAN single point with density of states (24 atoms, 96 k-points, 462-point k-mesh for the density of states, spin-polarised): 2.2 min on 16 vCPUs (Intel Xeon)."]}}